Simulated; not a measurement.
{"reaction": "SiH3N(CH3)2 + (CH3)2NNH2 → SiH2(N(CH3)2)(NHN(CH3)2) + H2", "what": "Protolysis in the gas: the CH3N(CH3)NH of (CH3)2NNH2 takes the place of H on Si, and that leaves with its H.", "about": "One reaction of two uncharged molecules in the gas. The first is a precursor for atomic layer or chemical vapour deposition, a fragment of one or the product of its earlier exchanges, and the other a co-reactant, etchant, by-product or radical that it may meet. Such reactions run where doses overlap, and are only analogues of those on a surface. The reaction was listed by rule, so the same pair may react faster in another way, and its molecules may never have been made. Each is taken as a monomer, though some, such as BH3 and many of Al's, dimerise. Formulas show which atoms are joined, and no multiple bonds.", "method": {"program": "PySCF 2.15.1, in Gaussian basis sets with density fitting. Elements beyond Kr have scalar-relativistic core potentials, and lighter ones no relativity.", "search": "The learned potential OrbMol-v2 searched each molecule's shapes, conformers and spins. It sought the path from random guesses with the bonds half made, and by drawing the free molecules together, and followed each saddle down on both sides. Isomers of one complex are taken to interconvert freely.", "structures": "The lowest few forms of each molecule and the lowest path's saddles were relaxed in ωB97X-D3(BJ), in def2-TZVP with def2-SVP on C and H. So were that path's intermediates, and the reactants' complex and the deepest one where the potential binds them by over 34 kJ/mol, in one whole spin. That functional also gave the harmonic vibrations (by finite differences), the dipoles, the Mayer bond orders and the Hirshfeld charges, whose free atoms are spherical, spin-restricted Hartree–Fock ones.", "energies": "Single points on those structures in def2-TZVPD, with no counterpoise correction. ωB97M-V is the main method, and each molecule has the spin that is lowest in it. Open shells are unrestricted, and so is a singlet saddle, pair's complex or molecule with a partly filled d shell, where ωB97X-D3(BJ) finds that lower. Those states were tested for stability only in that functional, from which the others start. The d⁰ molecules of Cr, Ru and Os were tested too, unless a doubt says otherwise, but are taken as open shells only where all four functionals prefer that by 8 kJ/mol or more, since exact exchange favours it. Other singlet molecules are restricted and untested. r²SCAN has no exact exchange, and usually puts barriers too low. Spin–orbit coupling is left out, but for the levels of free O, OH and halogen atoms, which are from separate first-order PBE0 runs in our DFT code.", "CCSD(T)": "On restricted Hartree–Fock orbitals with a frozen core, in def2-TZVPP, plus MP2's change on going to def2-QZVPP. It isn't extrapolated to a complete basis. Transition metals' outer s and p shells, and the d shells of Ga to Br and In to I, are correlated in these valence bases with no counterpoise correction, which overbinds their saddles and complexes (by up to 26 kJ/mol, or 39%, in a few tests in MP2).", "thermal_terms": "Ideal gases at 1 bar, of rigid rotors with unscaled harmonic vibrations, each in one conformer. The entropy of modes under about 100 cm⁻¹ is damped by Grimme's formula. All the methods share these terms.", "rates": "Transition-state theory from the free reactants over each saddle, with Eckart's tunnelling. That is in series with their meeting, as hard spheres 5 Å across, and with the products' parting, by detailed balance with such a meeting (or for a single product, with its falling apart at kT/h). They're forward rates, in the limit of high pressure, with any complex in a steady state. An error of 10 kJ/mol changes one eightfold at 300 °C. The shared entropies' error can be tenfold too, and isn't in the spread."}, "known_errors": ["Against measurements on small molecules, ωB97M-V missed three of our five marks. Its reaction enthalpies are off by 7 kJ/mol on average (8%) in 27 cases with no transition metal, which passed, and by 20 (24%) in 14 with one, which missed. Its 16 rates of abstraction are off threefold on average, which passed. Its 12 other rates are off twentyfold, and their changes between like cases by 106%, which missed. The worst are its only two of transition metals: Ti(NMe2)4 with NH3 is ten million times too slow, for no known reason, and Fe(CO)4 with H2, which changes spin, 20,000 times too fast. Its 20 activation energies are off by 7 kJ/mol (42%), which missed. In that order CCSD(T), which lacks that Ti case, is off by 6%, 16%, elevenfold, eightfold and 21%. Four more cases have no calculated rate. Nearly all the rates are of silanes and germanes, and none is of Mo, W, Ru, Rh or Ir, nor of an exchange between centres, a silylation, an addition to an oxo or a transfer of O.", "In 47 random cases with a rate, most of them small, a separate search from other random starts gave one over ten times higher in 1 (2%), by 300,000 times, and over ten times lower in 2.", "DFT refines only the potential's lowest saddle for a stage, unless that fails. "], "molecules": {"SiH3N(CH3)2": {"spin": "singlet", "reacting_bonds": ["Si–H 1.49 Å, order 0.95"], "charges_e": ["Si +0.34"], "dipole_D": 1.06, "symmetry_number": 1}, "(CH3)2NNH2": {"spin": "singlet", "reacting_bonds": ["H–N 1.01 Å, order 0.99"], "dipole_D": 1.7, "symmetry_number": 1}, "SiH2(N(CH3)2)(NHN(CH3)2)": {"spin": "singlet", "reacting_bonds": ["Si–N 1.72 Å, order 1.11; summed over that group's 2 donor atoms, 1.15"], "charges_e": ["Si +0.38"], "dipole_D": 2.01, "symmetry_number": 1}, "H2": {"spin": "singlet", "reacting_bonds": ["H–H 0.76 Å, order 1.00"], "dipole_D": 0.0, "symmetry_number": 2}}, "reaction_enthalpy_at_298_K_kJ_mol": {"ωB97M-V": -63.3, "PW6B95-D3(BJ)": -61.3, "PBE0-D3(BJ)": -57.9, "r²SCAN-D4": -64.6, "CCSD(T)": -63.2, "range": "6.7 kJ/mol, 11% of their mean size", "signs": "agree"}, "of_which_zero_point_kJ_mol": -19.0, "reaction_entropy_at_298_K_J_mol_K": -61.8, "ωB97M-V_reaction_free_energy_at_1_bar_kJ_mol": {"100 °C": -39.6, "200 °C": -32.9, "300 °C": -26.4, "400 °C": -20.1}, "paths": [{"whole_spin": "singlet", "tries": 184, "path": "The lowest found. A lower one may exist.", "stages": [{"saddle_between": "the reactants' complex and the products' complex, by descents on the potential, whose saddle is like this one", "imaginary_mode_cm-1": "1404i", "enthalpy_over_the_free_reactants_at_298_K_kJ_mol": {"ωB97M-V": 139.9, "PW6B95-D3(BJ)": 137.9, "PBE0-D3(BJ)": 125.9, "r²SCAN-D4": 123.2, "CCSD(T)": 145.6, "range": "22.4 kJ/mol, 17% of their mean size", "signs": "agree"}, "of_which_zero_point_kJ_mol": -4.1, "entropy_at_298_K_J_mol_K": -191.9, "parting": ["Si–H 1.87 Å, order 0.46", "H–N 1.23 Å, order 0.45"], "forming": ["Si–N 1.89 Å, order 0.68", "H–H 1.11 Å, order 0.44"], "other_bonds_between_the_two": ["Si–H 1.92 Å, order 0.17"], "charge_on_the_first_reactants_atoms_e": -0.15, "structure_Å": "C 0.00 0.00 0.00; H -0.04 -0.75 0.81; H 0.54 -0.46 -0.85; H 0.59 0.86 0.35; N -1.34 0.42 -0.39; C -2.14 -0.71 -0.84; H -2.22 -1.48 -0.04; H -1.68 -1.19 -1.72; H -3.15 -0.38 -1.10; Si -1.84 2.05 -0.27; H -3.59 1.48 -0.60; H -0.54 2.62 0.26; H -2.11 2.99 -1.40; C -4.25 2.20 2.99; H -4.26 3.25 3.36; H -5.12 2.04 2.34; H -4.33 1.52 3.85; N -3.04 1.89 2.25; C -1.84 2.01 3.07; H -0.96 1.72 2.48; H -1.69 3.05 3.44; H -1.93 1.34 3.94; N -2.96 2.71 1.10; H -2.91 3.71 1.32; H -3.67 2.18 0.26"}]}], "rates": {"°C": [100, 200, 300, 400], "log10_rate_constant_cm3_per_molecule_and_s": {"ωB97M-V": [-35.4, -31.5, -28.9, -27.0], "PW6B95-D3(BJ)": [-35.1, -31.3, -28.7, -26.8], "PBE0-D3(BJ)": [-33.5, -30.0, -27.6, -25.9], "r²SCAN-D4": [-33.1, -29.7, -27.3, -25.7], "CCSD(T)": [-36.2, -32.1, -29.4, -27.4], "range": [3.1, 2.4, 2.1, 1.7]}, "ωB97M-V_log10_chance_per_collision": [-26.0, -22.1, -19.5, -17.7], "ωB97M-V_limited_at_300_°C_by": "a saddle", "ωB97M-V_tunnelling_factor_at_the_highest_saddle": [5.1, 2.4, 1.8, 1.5]}, "run_times": ["search over shapes, conformers and spins, with the learned potential OrbMol-v2, 4 runs (2 to 23 atoms): 12 to 55 s each on 4 vCPUs (AMD EPYC, Intel Xeon).", "ωB97X-D3(BJ) relaxations and vibrations, and single points in four functionals, in PySCF, 3 runs (2 to 13 atoms): 8 to 291 s each on 4 vCPUs (AMD EPYC).", "ωB97X-D3(BJ) relaxations and vibrations, and single points in four functionals, in PySCF (23 atoms): 1,494 s on 8 vCPUs (AMD EPYC).", "search for a reaction's path, with the learned potential OrbMol-v2, 2 runs (25 atoms): 978 to 1,010 s each on 16 vCPUs (AMD EPYC).", "ωB97X-D3(BJ) saddle search and vibrations, and single points in four functionals, in PySCF (25 atoms): 1,842 s on 8 vCPUs (AMD EPYC).", "CCSD(T) in a triple-zeta basis, and MP2 in that and a quadruple-zeta one, in PySCF, 2 runs (23 to 25 atoms): 3,488 to 4,008 s each on 32 vCPUs (AMD EPYC, Intel Xeon).", "CCSD(T) in a triple-zeta basis, and MP2 in that and a quadruple-zeta one, in PySCF, 2 runs (12 to 13 atoms): 349 to 357 s each on 8 vCPUs (AMD EPYC).", "CCSD(T) in a triple-zeta basis, and MP2 in that and a quadruple-zeta one, in PySCF (2 atoms): 4 s on 4 vCPUs (AMD EPYC)."]}